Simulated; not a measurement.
{"reaction": "Ru(acac)2(CO)2 + C6H5OH → Ru(OC6H5)(acac)(CO)2 + Hacac", "site": "C6H5OH stands for a phenolic hydroxyl. The surface is an oxidised carbon mask, or a resist.", "what": "Exchange. It breaks Ru–O and H–O, and makes Ru–O and H–O.", "abbreviations": {"Hacac": "acetylacetone (enol), C5H8O2", "acac": "acetylacetonate, C5H7O2"}, "about": "In area-selective deposition, unwanted growth often starts at a few sites or flaws of the surface that should stay bare. This is one first reaction at such a site, of a precursor, a fragment of one, an inhibitor, a co-reactant or a by-product. The second reactant is a small molecule that stands for one site of a surface, and its other groups only cap the bonds that would go on into the solid. It's free in the gas, so it lacks the solid's stiffness, crowding and neighbouring sites, and a cap that bends round and binds can set a value or a trend. Each molecule is taken as a monomer, though some dimerise, as many of Al's do. The entropies and rates are those of two free molecules, so they don't give a chance of sticking to a surface. The reaction was listed by rule, so the same pair may react faster in another way, and its molecules may never have been made. A complex may be held by a cap, and needn't be the lowest. Formulas show which atoms were joined at the start, and no multiple bonds.", "method": {"program": "PySCF 2.15.1, in Gaussian basis sets with density fitting. Elements beyond Kr have scalar-relativistic core potentials, and lighter ones no relativity.", "search": "The learned potential OrbMol-v2 searched each molecule's shapes, conformers and spins. It sought the path from random guesses with the bonds half made, and by drawing the free molecules together, and followed each saddle down on both sides. Isomers of one complex are taken to interconvert freely.", "structures": "The lowest few forms of each molecule and the lowest path's saddles were relaxed in ωB97X-D3(BJ), in def2-TZVP with def2-SVP on C and H. So were that path's intermediates, and the reactants' complex and the deepest one where the potential binds them by over 34 kJ/mol, in one whole spin. That functional also gave the harmonic vibrations (by finite differences), the dipoles, the Mayer bond orders and the Hirshfeld charges, whose free atoms are spherical, spin-restricted Hartree–Fock ones.", "energies": "Single points on those structures in def2-TZVPD, with no counterpoise correction. ωB97M-V is the main method, and each molecule has the spin that is lowest in it. Open shells are unrestricted, and so is a singlet saddle, pair's complex or molecule with a partly filled d shell, where ωB97X-D3(BJ) finds that lower. Those states were tested for stability only in that functional, from which the others start. The d⁰ molecules of Cr, Ru and Os were tested too, unless a doubt says otherwise, but are taken as open shells only where all four functionals prefer that by 8 kJ/mol or more, since exact exchange favours it. Other singlet molecules are restricted and untested. r²SCAN has no exact exchange, and usually puts barriers too low. Spin–orbit coupling is left out, but for the levels of free O, OH and halogen atoms, which are from separate first-order PBE0 runs in our DFT code.", "thermal_terms": "Ideal gases at 1 bar, of rigid rotors with unscaled harmonic vibrations, each in one conformer. The entropy of modes under about 100 cm⁻¹ is damped by Grimme's formula. All the methods share these terms.", "rates": "Transition-state theory from the free reactants over each saddle, with Eckart's tunnelling. That is in series with their meeting, as hard spheres 5 Å across, and with the products' parting, by detailed balance with such a meeting (or for a single product, with its falling apart at kT/h). They're forward rates, in the limit of high pressure, with any complex in a steady state. An error of 10 kJ/mol changes one eightfold at 300 °C. The shared entropies' error can be tenfold too, and isn't in the spread."}, "known_errors": ["Against measurements on small molecules, ωB97M-V missed three of our five marks. Its reaction enthalpies are off by 7 kJ/mol on average (8%) in 27 cases with no transition metal, which passed, and by 20 (24%) in 14 with one, which missed. Its 16 rates of abstraction are off threefold on average, which passed. Its 12 other rates are off twentyfold, and their changes between like cases by 106%, which missed. The worst are its only two of transition metals: Ti(NMe2)4 with NH3 is ten million times too slow, for no known reason, and Fe(CO)4 with H2, which changes spin, 20,000 times too fast. Its 20 activation energies are off by 7 kJ/mol (42%), which missed. In that order CCSD(T), which lacks that Ti case, is off by 6%, 16%, elevenfold, eightfold and 21%. Four more cases have no calculated rate. Nearly all the rates are of silanes and germanes, and none is of Mo, W, Ru, Rh or Ir, nor of an exchange between centres, a silylation, an addition to an oxo or a transfer of O.", "In 47 random cases with a rate, most of them small, a separate search from other random starts gave one over ten times higher in 1 (2%), by 300,000 times, and over ten times lower in 2.", "DFT refines only the potential's lowest saddle for a stage, unless that fails. ", "No site's model was checked against a measurement on a surface. So a small difference between two sites may be chance."], "molecules": {"Ru(acac)2(CO)2": {"spin": "singlet", "reacting_bonds": ["Ru–O 2.05 Å, order 0.52; summed over that group's 2 donor atoms, 0.96"], "charges_e": ["Ru +0.45"], "dipole_D": 2.99, "symmetry_number": 2}, "C6H5OH": {"spin": "singlet", "reacting_bonds": ["H–O 0.96 Å, order 0.96"], "dipole_D": 1.35, "symmetry_number": 1}, "Ru(OC6H5)(acac)(CO)2": {"spin": "singlet", "reacting_bonds": ["Ru–O 2.07 Å, order 0.61"], "charges_e": ["Ru +0.44"], "dipole_D": 3.91, "symmetry_number": 1}, "Hacac": {"spin": "singlet", "reacting_bonds": ["H–O 1.01 Å, order 0.86"], "dipole_D": 3.23, "symmetry_number": 1}}, "reaction_enthalpy_at_298_K_kJ_mol": {"ωB97M-V": 113.3, "PW6B95-D3(BJ)": 108.7, "PBE0-D3(BJ)": 106.8, "r²SCAN-D4": 112.6, "range": "6.5 kJ/mol, 6% of their mean size", "signs": "agree"}, "of_which_zero_point_kJ_mol": -2.8, "reaction_entropy_at_298_K_J_mol_K": 13.0, "ωB97M-V_reaction_free_energy_at_1_bar_kJ_mol": {"100 °C": 108.5, "200 °C": 107.3, "300 °C": 106.1, "400 °C": 104.9}, "paths": [{"whole_spin": "singlet", "tries": 116, "path": "The lowest found. A lower one may exist.", "stages": [{"saddle_between": "the reactants' complex and the products' complex, by descents on the potential, whose saddle is like this one", "imaginary_mode_cm-1": "406i", "enthalpy_over_the_free_reactants_at_298_K_kJ_mol": {"ωB97M-V": 2.0, "PW6B95-D3(BJ)": 9.3, "PBE0-D3(BJ)": 4.4, "r²SCAN-D4": 1.1, "range": "8.2 kJ/mol, of values near zero", "signs": "too near zero to tell"}, "of_which_zero_point_kJ_mol": -7.4, "entropy_at_298_K_J_mol_K": -197.2, "parting": ["Ru–O 2.06 Å, order 0.45", "H–O 1.30 Å, order 0.36"], "forming": ["Ru–O 2.11 Å, order 0.40", "H–O 1.13 Å, order 0.66"], "charge_on_the_first_reactants_atoms_e": 0.13, "structure_Å": "Ru 0.00 0.00 0.00; C -0.62 -0.85 4.18; H -1.59 -0.35 4.23; H -0.03 -0.62 5.08; H -0.80 -1.94 4.15; C 0.10 -0.47 2.91; O -0.65 -0.41 1.89; C 1.49 -0.24 2.95; H 1.97 -0.33 3.93; C 2.32 -0.01 1.85; C 3.82 0.07 2.07; H 4.08 0.20 3.13; H 4.24 0.88 1.47; H 4.26 -0.88 1.71; O 1.95 0.12 0.64; C 2.41 1.75 -2.05; H 2.67 1.83 -0.98; H 1.61 2.47 -2.26; H 3.30 1.99 -2.65; C 1.92 0.35 -2.30; O 0.75 0.03 -1.92; C 2.73 -0.58 -2.98; H 3.62 -0.22 -3.49; C 2.44 -1.95 -3.08; C 3.26 -2.82 -4.00; H 2.59 -3.28 -4.73; H 4.04 -2.25 -4.52; H 3.72 -3.63 -3.41; O 1.54 -2.61 -2.44; C -1.75 -0.22 -0.66; O -2.81 -0.38 -1.05; C -0.25 1.83 0.24; O -0.39 2.95 0.39; O 0.42 -2.04 -0.37; H 1.01 -2.20 -1.52; C 0.94 -2.81 0.62; C 0.09 -3.39 1.57; H -0.98 -3.23 1.49; C 0.63 -4.16 2.61; H -0.04 -4.61 3.35; C 2.01 -4.36 2.71; H 2.42 -4.96 3.52; C 2.85 -3.79 1.75; H 3.93 -3.95 1.80; C 2.32 -3.02 0.71; H 2.98 -2.56 -0.04"}], "lowest_complexes_found": [{"what": "the reactants' complex", "enthalpy_over_the_free_reactants_at_298_K_kJ_mol": {"ωB97M-V": -49.3, "PW6B95-D3(BJ)": -44.3, "PBE0-D3(BJ)": -47.7, "r²SCAN-D4": -46.1, "range": "5.0 kJ/mol, 11% of their mean size", "signs": "agree"}, "entropy_at_298_K_J_mol_K": -176.9, "parting": ["Ru–O 2.05 Å, order 0.52; summed over that group's 2 donor atoms, 0.85", "H–O 0.98 Å, order 0.94"], "forming": ["Ru–O 4.13 Å, order 0.00", "H–O 1.79 Å, order 0.04"], "charge_on_the_first_reactants_atoms_e": 0.1}]}], "rates": {"°C": [100, 200, 300, 400], "log10_rate_constant_cm3_per_molecule_and_s": {"ωB97M-V": [-24.8, -21.4, -19.2, -17.7], "PW6B95-D3(BJ)": [-24.1, -20.9, -18.8, -17.6], "PBE0-D3(BJ)": [-23.9, -20.7, -18.6, -17.3], "r²SCAN-D4": [-24.7, -21.3, -19.1, -17.6], "range": [0.9, 0.7, 0.6, 0.4]}, "ωB97M-V_log10_chance_per_collision": [-15.2, -11.9, -9.7, -8.2], "ωB97M-V_limited_at_300_°C_by": "the products' parting, so this is only a ceiling, and the need to line up can make the real rate far lower", "ωB97M-V_tunnelling_factor_at_the_highest_saddle": [1.0, 1.0, 1.0, 1.0]}, "doubts": ["Some of these results are doubtful; see the notes after them."], "notes_on_the_results": {"doubts": ["In the product the new group has bent back and binds the metal again (Ru–C 2.35 Å, order 0.22; Ru–C 2.40 Å, order 0.31), which lowers its enthalpy and entropy. A surface may not allow that, unless it's by a neighbouring group of the site itself."]}, "run_times": ["search over shapes, conformers and spins, with the learned potential OrbMol-v2, 2 runs (31 to 33 atoms): 129 to 311 s each on 16 vCPUs (AMD EPYC, Intel Xeon).", "ωB97X-D3(BJ) relaxations and vibrations, and single points in four functionals, in PySCF, 2 runs (31 to 33 atoms): 7,561 to 9,624 s each on 32 vCPUs (AMD EPYC).", "search over shapes, conformers and spins, with the learned potential OrbMol-v2, 2 runs (13 to 15 atoms): 37 to 67 s each on 4 vCPUs (AMD EPYC).", "ωB97X-D3(BJ) relaxations and vibrations, and single points in four functionals, in PySCF (13 atoms): 454 s on 4 vCPUs (Intel Xeon).", "ωB97X-D3(BJ) relaxations and vibrations, and single points in four functionals, in PySCF (15 atoms): 399 s on 8 vCPUs (AMD EPYC).", "search for a reaction's path, with the learned potential OrbMol-v2 (46 atoms): 5,208 s on 16 vCPUs (AMD EPYC).", "ωB97X-D3(BJ) saddle search and vibrations, and single points in four functionals, in PySCF (46 atoms): 30,246 s on 32 vCPUs (AMD EPYC).", "ωB97X-D3(BJ) relaxation of a complex, its vibrations, and single points in four functionals, in PySCF (46 atoms): 27,607 s on 32 vCPUs (Intel Xeon)."]}